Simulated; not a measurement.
{"property": "energy of a planar fault", "host": "GaP", "host_structure": "zinc-blende", "fault": "antiphase boundary on (1 1 0)", "condition": "2×10²⁰ free holes per cm³", "series": ["The antiphase boundary on (1 1 0) in zinc-blende GaP, by free carriers"], "definition": "The energy is the excess over the perfect crystal, for each unit of the fault's area. The two elements change places across the boundary, so that as built like atoms bond, as many of each. As it relaxed, its two sides moved 0.4 Å sideways from the ideal structure's. The carriers have a uniform background of opposite charge in place of dopants, in the neutral crystal's lattice. The smearing weakens their binding, and a deep level can draw only on the carriers of this short cell.", "method": "r²SCAN, with plane waves and PAW, in a periodic cell of 60 atoms with no vacuum, and two boundaries in its 58 Å. Its structure was searched for in the unstrained neutral crystal. The learned potential PET-MAD relaxed 4 shaken starts, and 4 in cells doubled in the plane. r²SCAN relaxed the ideal structure, the potential's lowest and a shake of the best, with the atoms and the cell's third vector free. No atom was added or removed. The best was then shaken and relaxed again with the free carriers, so a quite different form that this favours would be missed. The plane waves faded out smoothly about a cutoff of 360 eV, with Gaussian smearing of 0.1 eV, and energies are taken to zero width. It was relaxed on 13×10×1 k-points, and its energy is on 26×19×2. The DFT code's search for lower electronic states ran on each final structure, and included magnetic ones. HSE06, PBEsol and LDA repeated it as single points on r²SCAN's structures, at 300, 300 and 300 eV. The structures were scaled by 0.998 for PBEsol and 0.989 for LDA, which brings the pure host to that functional's own volume. HSE06 took the coarser mesh, and its energies add r²SCAN's change from that to the finer one. There is no spin–orbit coupling, and no vibration or temperature. Neighbours are listed out to 2.88 Å, or to 1.22 times the nearest one's distance if that is more.", "known_errors": "Boundaries of this sort haven't been checked against measurements. Cells half as long again moved 14 faults' energies by 1.2 mJ/m² (0.5%) on average, and at most by 9 (2.5%). A search with about three times the starts changed none of 19 boundaries drawn at random. The effect of strain or of carriers hasn't been checked against measurements.", "fault_energy_mJ_per_m2": {"r2SCAN": 546, "HSE06": 554, "PBEsol": 472, "LDA": 472}, "agreement": "The methods agree on the sign. They span 82, or 16% of their mean size.", "at_the_fault_r2SCAN": {"energy_for_each_cell_of_the_plane_meV": 716.7, "area_of_that_cell_ang2": 21.02, "on_the_coarser_mesh_mJ_per_m2": 546, "expansion_along_the_normal_ang": 0.01, "nearest_inequivalent_atoms": [{"element": "Ga", "height_ang": -4.85, "neighbours_ang": "2 P at 2.352, 2 P at 2.360", "bader_charge_e": 0.92}, {"element": "P", "height_ang": -4.8, "neighbours_ang": "2 Ga at 2.360, 1 Ga at 2.368, 1 Ga at 2.374", "bader_charge_e": -0.91}, {"element": "P", "height_ang": -2.92, "neighbours_ang": "2 Ga at 2.352, 2 Ga at 2.357", "bader_charge_e": -0.92}, {"element": "Ga", "height_ang": -2.88, "neighbours_ang": "2 P at 2.357, 1 P at 2.368, 1 P at 2.403", "bader_charge_e": 0.92}, {"element": "P", "height_ang": -0.96, "neighbours_ang": "1 P at 2.214, 2 Ga at 2.386, 1 Ga at 2.403", "bader_charge_e": -0.62}, {"element": "Ga", "height_ang": -0.93, "neighbours_ang": "1 P at 2.351, 2 P at 2.386, 1 Ga at 2.416", "bader_charge_e": 0.64}]}, "perfect_crystal_r2SCAN": {"space_group": "F-43m (216)", "unstrained_cell_to_which_the_indices_refer": {"a_ang": 5.452, "b_ang": 5.452, "c_ang": 5.452, "alpha": 90.0, "beta": 90.0, "gamma": 90.0}, "bulk_modulus_at_fixed_shape_and_sites_GPa": 88, "unstrained_gap_eV": 1.85, "atoms": [{"element": "Ga", "neighbours_ang": "4 P at 2.361", "bader_charge_e": 0.92}, {"element": "P", "neighbours_ang": "4 Ga at 2.361", "bader_charge_e": -0.92}]}, "structure_r2SCAN": {"space_group": "Pmma (51)", "cell_ang": [[3.855, 0.0, 0.0], [0.0, 5.452, 0.0], [0.0, 0.0, 57.847]], "atoms_ang": ["Ga 1.927 2.914 0.955", "P 0.000 4.276 0.960", "Ga 0.000 0.188 2.887", "P 1.927 1.550 2.882", "Ga 1.927 2.915 4.802", "P 0.000 4.276 4.820", "Ga 0.000 0.190 6.747", "P 1.927 1.551 6.729", "Ga 1.927 2.918 8.641", "P 0.000 4.278 8.690", "Ga 0.000 0.212 10.610", "P 1.927 1.567 10.569", "Ga 1.927 2.816 12.561", "P 0.000 4.222 12.533", "P 0.000 -0.127 14.452", "Ga 1.927 1.278 14.424", "P 1.927 2.527 16.416", "Ga 0.000 3.882 16.375", "P 0.000 -0.184 18.295", "Ga 1.927 1.176 18.344", "P 1.927 2.544 20.256", "Ga 0.000 3.904 20.238", "P 0.000 -0.182 22.165", "Ga 1.927 1.180 22.183", "P 1.927 2.545 24.104", "Ga 0.000 3.906 24.098", "P 0.000 -0.182 26.025", "Ga 1.927 1.180 26.030", "P 1.927 2.545 27.954", "Ga 0.000 3.906 27.954", "P 0.000 -0.182 29.883", "Ga 1.927 1.180 29.879", "P 1.927 2.545 31.805", "Ga 0.000 3.906 31.810", "P 0.000 -0.182 33.744", "Ga 1.927 1.180 33.725", "P 1.927 2.544 35.652", "Ga 0.000 3.904 35.671", "P 0.000 -0.184 37.614", "Ga 1.927 1.176 37.565", "P 1.927 2.527 39.492", "Ga 0.000 3.882 39.534", "P 0.000 -0.127 41.457", "Ga 1.927 1.278 41.484", "Ga 1.927 2.816 43.348", "P 0.000 4.222 43.376", "Ga 0.000 0.212 45.298", "P 1.927 1.567 45.340", "Ga 1.927 2.918 47.267", "P 0.000 4.278 47.219", "Ga 0.000 0.190 49.162", "P 1.927 1.551 49.180", "Ga 1.927 2.915 51.107", "P 0.000 4.276 51.089", "Ga 0.000 0.188 53.022", "P 1.927 1.550 53.027", "Ga 1.927 2.914 54.954", "P 0.000 4.276 54.949", "Ga 0.000 0.188 56.878", "P 1.927 1.550 56.878"]}, "notes_on_the_results": {"doubts": ["In HSE06 the DFT code warned of excitonic_instability. That is a numerical caution on a cell with little or no gap, and not a finding."]}, "run_times": ["r²SCAN relaxation of the perfect crystal, in the DFT code (2 atoms): 7 s on 8 vCPUs (AMD EPYC).", "a search of a boundary's structures on the learned potential PET-MAD (60 atoms): 73 s on 16 vCPUs (AMD EPYC).", "r²SCAN relaxation of a fault, with single points of it and of the perfect crystal, in the DFT code (60 atoms): 436 s on 16 vCPUs (AMD EPYC).", "r²SCAN relaxation of a fault under its strain or carriers, with single points of it and of the perfect crystal, in the DFT code, in which at least one calculation stopped for want of memory (60 atoms): 2,388 s on 16 vCPUs (Intel Xeon).", "HSE06 single points on r²SCAN's structures, in the DFT code (60 atoms): 1,092 s on 32 vCPUs (Intel Xeon).", "PBEsol search for the perfect crystal's volume, in the DFT code (2 atoms): 5 s on 8 vCPUs (AMD EPYC).", "PBEsol single points on r²SCAN's structures, in the DFT code (60 atoms): 591 s on 32 vCPUs (Intel Xeon).", "LDA search for the perfect crystal's volume, in the DFT code (2 atoms): 5 s on 8 vCPUs (AMD EPYC).", "LDA single points on r²SCAN's structures, in the DFT code (60 atoms): 521 s on 32 vCPUs (Intel Xeon)."]}